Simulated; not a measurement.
{"material": "perovskite SrTiO₃ with 4 La for Sr and 4 Sc for Ti in 8 formula units, with its cations in a quasi-random order, stress-free", "wanted": "its energy against competing phases", "series": ["perovskite SrTiO₃ with 4 La for Sr and 4 M for Ti in 8 formula units, with its cations in a quasi-random order, stress-free: M changes", "perovskite SrTiO₃ with 4 La for Sr in 8 formula units, made neutral, with its cations in a quasi-random order, stress-free: what makes it neutral changes", "perovskite SrTiO₃ with n times 1 La for Sr and 1 Sc for Ti, with its cations in a quasi-random order, stress-free: the share changes", "perovskite SrTiO₃ with 4 M for Sr and 4 Sc for Ti in 8 formula units, with its cations in a quasi-random order, stress-free: M changes", "perovskite ATiO₃ with 4 La for A and 4 Sc for Ti in 8 formula units, with its cations in a quasi-random order, stress-free: A changes"], "method": "Plane-wave PAW DFT in VASP 6.6.1 (a patched build, r10), at 0 K and without spin, in a neutral periodic cell, Sr₄La₄Ti₄Sc₄O₂₄. It has a cutoff of 600 eV, mostly the GW potentials, a correction for Pulay stress, and 8 k-points, moved a quarter of a step off Γ. Its cations' order is the one in that cell whose pair correlations are nearest to a random alloy's. The learned potential PET-MAD searched for distortions from 34 shaken starts, and PBEsol relaxed its lowest 3 minima and went on from the lowest. As the cell repeats, its added La and Sc atoms form an endless network of sites under 4 Å apart. Each functional relaxed the atoms and the lattice itself, and went on downhill wherever a vibration at Γ was unstable, alone or with a strain, whose stiffness was taken from the learned potential. So only distortions with this cell's period were tried. Each other phase has its own search and relaxations, in a cell and on a k-mesh of its own. HSE06's energies are for the r²SCAN+rVV10 structures, as PBEsol's on a fine k-mesh plus the hybrid's change from it on a coarse one.", "definitions": "A formula unit is that of the undoped host, SrTiO₃, with its share of any added or missing atoms. Energies have no zero-point or thermal part, and no surfaces. A cell's framework is the bonds of the cations on Ti's sites, up to 1.3 times each one's mean length. The cell counts as its phase while it keeps most of the ideal framework's bonds, gains few others, and keeps roughly its shape, so it may be tilted, distorted, or rebuilt around a dopant. Coordinations are Hoppe's effective ones. Other compounds of these elements, which weren't tried, may lie lower.", "known_errors": ["These energies have no check against measurements for such oxides.", "In four cases, finer k-meshes moved these energies by up to 1.5 meV per formula unit (6% of that difference), and HSE06's by up to 4 meV (1% of that one).", "A doped cell is one arrangement, and not an average over them. So the arrangement, and the cell's shape, can decide the sign of a change, and of a trend with the share.", "The learned potential slightly favours polar forms. Of the first 135 cells that were searched again from another seed, two ended lower, by 1 and 4 meV per formula unit. "], "a_formula_unit_could_split_into": {"perovskite SrTiO₃": 0.5, "perovskite LaScO₃": 0.5}, "its energy over the compounds into which it could split, in meV per formula unit": {"r²SCAN+rVV10": 67.5, "PBEsol": 60.3, "LDA": 63.1, "HSE06": 67.4, "methods_agree_on_the_sign": "yes"}, "each_phase_in_r²SCAN+rVV10": {"perovskite": {"space_group": "P1", "a_b_c_A": [3.969, 3.97, 3.984], "volume_per_formula_unit_A3": 62.78, "mean_bond_A_and_coordination": {"Sr": [2.683, 8.7], "La": [2.577, 7.9], "Ti": [1.955, 5.7], "Sc": [2.073, 5.9]}, "framework's_bonds": {"ideal": 48, "lost": 0, "new": 0}, "largest_shift_from_an_ideal_site_A": 0.51, "HSE06_gap_eV": 4.1}, "perovskite SrTiO₃": {"space_group": "Cc", "a_b_c_A": [3.899, 3.899, 3.894], "volume_per_formula_unit_A3": 59.2, "mean_bond_A_and_coordination": {"Sr": [2.743, 11.7], "Ti": [1.949, 5.9]}, "framework's_bonds": {"ideal": 24, "lost": 0, "new": 0}, "largest_shift_from_an_ideal_site_A": 0.13, "HSE06_gap_eV": 3.49}, "perovskite LaScO₃": {"space_group": "Pnma", "a_b_c_A": [4.045, 4.045, 4.036], "volume_per_formula_unit_A3": 66.01, "mean_bond_A_and_coordination": {"La": [2.518, 6.6], "Sc": [2.098, 6.0]}, "framework's_bonds": {"ideal": 24, "lost": 0, "new": 0}, "largest_shift_from_an_ideal_site_A": 0.58, "HSE06_gap_eV": 5.87}}, "run_times": ["a search with the learned potential PET-MAD, 3 runs (20 to 40 atoms): 70 to 169 s each on 16 vCPUs (AMD EPYC).", "PBEsol relaxation in VASP, 4 runs (40 atoms): 409 to 1,006 s each on 32 vCPUs (AMD EPYC, Intel Xeon).", "PBEsol forces on displaced atoms in VASP, 13 runs (40 atoms): 1,449 to 2,875 s each on 32 vCPUs (AMD EPYC, Intel Xeon).", "r²SCAN+rVV10 relaxation in VASP, 2 runs (40 atoms): 993 to 1,573 s each on 32 vCPUs (AMD EPYC, Intel Xeon).", "PBEsol permittivity and Born charges by perturbation theory in VASP, 2 runs (40 atoms): 1,978 to 2,267 s each on 32 vCPUs (AMD EPYC).", "r²SCAN+rVV10 forces on displaced atoms in VASP, 7 runs (40 atoms): 1,019 to 1,683 s each on 32 vCPUs (AMD EPYC, Intel Xeon).", "r²SCAN+rVV10 relaxation under constant forces in VASP, 5 runs (40 atoms): 1,541 to 2,384 s each on 32 vCPUs (AMD EPYC, Intel Xeon).", "r²SCAN+rVV10 levels on a fine mesh in VASP (40 atoms): 1,009 s on 32 vCPUs (AMD EPYC).", "PBEsol relaxation under constant forces in VASP, 3 runs (40 atoms): 501 to 1,308 s each on 32 vCPUs (AMD EPYC).", "PBEsol levels on a fine mesh in VASP, 2 runs (40 atoms): 582 to 674 s each on 32 vCPUs (AMD EPYC, Intel Xeon).", "LDA relaxation in VASP (40 atoms): 705 s on 32 vCPUs (AMD EPYC).", "LDA forces on displaced atoms in VASP, 5 runs (40 atoms): 319 to 2,236 s each on 32 vCPUs (AMD EPYC, Intel Xeon).", "LDA permittivity and Born charges by perturbation theory in VASP (40 atoms): 1,806 s on 32 vCPUs (AMD EPYC).", "LDA relaxation under constant forces in VASP, 2 runs (40 atoms): 435 to 1,146 s each on 32 vCPUs (AMD EPYC).", "LDA levels on a fine mesh in VASP (40 atoms): 631 s on 32 vCPUs (AMD EPYC).", "HSE06 single point in VASP, 3 runs (20 to 40 atoms): 371 to 1,573 s each on 32 vCPUs (AMD EPYC).", "dielectric-dependent hybrid single point in VASP (40 atoms): 896 s on 32 vCPUs (Intel Xeon).", "PBEsol relaxation in VASP, 4 runs (20 atoms): 125 to 726 s each on 16 vCPUs (AMD EPYC).", "PBEsol forces on displaced atoms in VASP, 4 runs (20 atoms): 819 to 1,289 s each on 16 vCPUs (AMD EPYC).", "r²SCAN+rVV10 relaxation in VASP, 3 runs (20 atoms): 293 to 1,237 s each on 16 vCPUs (AMD EPYC, Intel Xeon).", "PBEsol permittivity and Born charges by perturbation theory in VASP, 2 runs (20 atoms): 1,308 to 2,696 s each on 16 vCPUs (AMD EPYC).", "r²SCAN+rVV10 forces on displaced atoms in VASP, 5 runs (20 atoms): 593 to 1,093 s each on 16 vCPUs (AMD EPYC, Intel Xeon).", "LDA relaxation in VASP, 2 runs (20 atoms): 294 to 856 s each on 16 vCPUs (AMD EPYC).", "LDA forces on displaced atoms in VASP, 3 runs (20 atoms): 135 to 513 s each on 16 vCPUs (AMD EPYC).", "PBEsol levels on a fine mesh in VASP, 2 runs (20 atoms): 169 to 176 s each on 16 vCPUs (AMD EPYC)."]}